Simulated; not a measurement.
{"material": "4H SiC(11-20) on Pmc2₁ InGaN₂(010) [wurtzite (10-10)]", "family": "junctions of semiconductors and insulators", "design": {"substrate": "InGaN2", "film": "SiC 4H", "fit": 1}, "method": "One abrupt interface between two stoichiometric slabs in vacuum, at 0 K, with the film strained to the substrate. Indices are on the axes of each space group's standard setting. Each crystal was relaxed beforehand in r²SCAN+rVV10 in VASP. The learned potential PET-MAD ranked its faces and endings, and with D3 chose the arrangement, and but for magnetic metals and some other magnets set the film's thinning and inner displacements and each slab's far face, which DFT holds as they are. r²SCAN+rVV10 in our DFT code (PAW, 480 eV, dipole correction) relaxed up to 6 Å on each side of the interface, and the same atoms of each slab alone, for up to three pairs of endings. The values are those of the pair with the highest work of separation less the cost of its two cuts, which is the potential's less what the bare slabs gain in DFT. Band edges are those of the unstrained bulk crystals in HSE06, plus any spin–orbit shift from r²SCAN in VASP, lined up by the atoms' potentials in each slab's middle, and followed to the interface along any field there.", "check_against_measurements": {"summary": "The valence offsets were compared with published measurements on 103 pairs, whatever face was measured, and the conduction offsets on 40, many of them derived from measured gaps. They were 0.91 and 0.93 eV off (root mean square). Half of the valence offsets were within 0.38 eV, but 19 missed by over 1 eV, and the worst by 3.9 eV. Sorted afterwards, those with a face that is said to be made neutral by a partly filled plane, or with a warning of a field, did no better than predicting no change, and those with a gap of over 6 eV were about 1.2 eV off. The work and the dipole are unchecked. About a fifth of the library was added after this comparison: most of its magnets, ordered alloys and semimetals, every crystal of over 24 atoms, and those with Pr, Nd or a noble gas.", "properties": {"valence offset": {"bar": "missed, with a mean error in a change of 0.92 eV, against a bar of 0.35 and 1.76 for predicting no change", "least_change_taken_as_resolved": "0.95 eV"}, "conduction offset": {"bar": "missed, with a mean error in a change of 0.70 eV, against a bar of 0.35 and 1.42 for predicting no change", "least_change_taken_as_resolved": "0.95 eV"}}}, "warnings": ["Under this face, InGaN₂'s ordered cell has planes with unlike shares of In and Ga, where a random alloy's are alike. So its bare levels and the values belong to this ordering and ending, and needn't be the alloy's.", "InGaN₂ is a small ordered cell, which stands for a crystal whose mixed atoms are usually disordered. Its gap and band edges may differ from a random one's by a few tenths of an eV.", "Nothing tests how far the two crystals would react in time, or whether this interface could be grown. Other faces, endings or oxygen contents can give very different values."], "substrate": {"formula": "InGaN2", "space_group": "Pmc2_1", "lattice_lengths_A": [3.341, 5.848, 5.45], "face": "(010)", "cells_in_the_ending": 1, "outer_planes_before_relaxing": "InN, GaN at 1.0 Å, GaN at 2.8 Å", "on_the_relaxed_bare_face": "each element's outermost atom lies at a depth of 0.0 Å for N, 0.2 Å for In and 0.8 Å for Ga", "hse06_gap_eV": 1.59, "r2scan_rvv10_gap_without_spin_orbit_coupling_eV": 0.82, "spin_orbit_coupling_included": true, "bare_ionisation_energy_eV": 5.82, "bare_electron_affinity_eV": 4.23}, "film": {"formula": "SiC", "space_group": "P6_3mc (4H)", "lattice_lengths_A": [3.074, 3.074, 10.063], "face": "(11-20)", "cells_in_the_ending": 1, "outer_planes_before_relaxing": "Si₄C₄, Si₄C₄ at 1.5 Å", "on_the_relaxed_bare_face": "each element's outermost atom lies at a depth of 0.0 Å for C and 0.2 Å for Si", "note": "The lattice lengths are the unstrained crystal's, and the bare levels the strained film's.", "hse06_gap_eV": 3.14, "r2scan_rvv10_gap_without_spin_orbit_coupling_eV": 2.57, "spin_orbit_coupling_included": false, "bare_ionisation_energy_eV": 6.65, "bare_electron_affinity_eV": 3.51}, "fit": "1 cell of SiC(11-20) on 3 of InGaN₂(010), with [1-100] along [001], in 54.6 Å² and 192 atoms; the film is strained by +2.4% and −0.4% in the plane and −0.4% along its normal", "values": {"valence_offset_eV": -0.08, "conduction_offset_eV": 1.47, "work_of_separation_J_per_m2": 2.75, "shortest_distance_across_A": 1.58, "interface_dipole_eV": 0.74, "alignment": "between types I and II, as the two valence edges are nearly level"}, "standard_errors": {}, "definitions": {"valence_offset_eV": "The film's valence edge less the substrate's.", "conduction_offset_eV": "The film's conduction edge less the substrate's.", "work_of_separation_J_per_m2": "The energy to part the interface into two relaxed slabs, with the film still strained.", "shortest_distance_across_A": "The shortest distance between an atom of the substrate and one of the film.", "interface_dipole_eV": "How far joining raises the film's levels against the substrate's, from where a common vacuum level puts them."}, "search": ["the learned potential PET-MAD, with D3's dispersion, relaxed 32 placings of 2 pairs of endings, and has a work of separation of 2.74 J/m² for this one", "InGaN₂ ends, before relaxing and in one cell of its face, in InN, GaN at 1.0 Å, GaN at 2.8 Å", "SiC ends, before relaxing and in one cell of its face, in Si₄C₄, Si₄C₄ at 1.5 Å", "InGaN₂'s indices are on its ordered cell's axes, and its (010) is the (10-10) face of its parent wurtzite"], "other_endings": ["in the same DFT with InGaN₂ ending in GaN, InN at 1.0 Å, which ranks 0.13 J/m² behind: valence offset +0.16 eV, conduction offset +1.71 eV, dipole +0.24 eV and work of separation 2.67 J/m², with a bare ionisation energy of 6.57 eV for InGaN₂ and C–N nearest across (its joined cell's furthest atom, of Si, moved 0.49 Å)"], "bonding": "shortest distance across 1.58 Å (C–N, the film's atom first); contacts within 1.17 times their covalent radii and 0.7 Å of both atoms' shortest: C–N 1.8 per nm² at 1.58 Å, Si–N 3.7 per nm² at 1.75–1.78 Å, C–In 3.7 per nm² at 2.22–2.25 Å, Si–In 3.7 per nm² at 2.45–2.88 Å", "structure": {"cell_A": [[0.0, 5.45, 0.0], [-10.023, 0.0, 0.0], [0.0, 0.0, 53.76]], "symbols": "In N Ga N N Ga N In In N Ga N N Ga N In In N Ga N N Ga N In In N Ga N N Ga N In In N Ga N N Ga N In In N Ga N N Ga N In In N Ga N N Ga N In In N Ga N N Ga N In In N Ga N N Ga N In In N Ga N N Ga N In In N Ga N N Ga N In In N Ga N N Ga N In Si Si Si Si C C C C Si Si Si Si C C C C Si Si Si Si C C C C Si Si Si Si C C C C Si Si Si Si C C C C Si Si Si Si C C C C Si Si Si Si C C C C Si Si Si Si C C C C Si Si Si Si C C C C Si Si Si Si C C C C Si Si Si Si C C C C Si Si Si Si C C C C", "substrate_atoms": 96, "positions_from_the_learned_potential_A": [[-6.68, 5.25, 7.15], [-6.68, 3.22, 6.93], [-5.01, 2.71, 7.77], [-5.01, 0.78, 7.97], [-5.01, 3.5, 9.62], [-5.01, 5.43, 9.79], [-6.68, 0.57, 10.64], [-6.68, 2.74, 10.69], [-6.68, 5.45, 12.73], [-6.68, 3.28, 12.79], [-5.01, 2.72, 13.7], [-5.01, 0.77, 13.8], [-5.01, 3.5, 15.48], [-5.01, 5.44, 15.58], [-6.68, 0.55, 16.48], [-6.68, 2.72, 16.55], [-6.68, 5.45, 18.57], [-6.68, 3.28, 18.64], [-5.01, 2.72, 19.55], [-5.01, 0.77, 19.65], [-5.01, 3.5, 21.33], [-5.01, 5.44, 21.42], [-6.68, 0.55, 22.33], [-6.68, 2.72, 22.4], [-6.63, 0.04, 24.49], [-6.63, 3.3, 24.48], [-5.03, 2.74, 25.49], [-4.99, 0.8, 25.76], [-5.08, 3.59, 27.29], [-5.01, 0.1, 27.65], [-6.98, 0.8, 28.28], [-6.86, 2.97, 28.29], [-3.34, 5.25, 7.15], [-3.34, 3.22, 6.93], [-1.67, 2.71, 7.77], [-1.67, 0.78, 7.97], [-1.67, 3.5, 9.62], [-1.67, 5.43, 9.79], [-3.34, 0.57, 10.64], [-3.34, 2.74, 10.69], [-3.34, 5.45, 12.73], [-3.34, 3.28, 12.79], [-1.67, 2.72, 13.7], [-1.67, 0.77, 13.8], [-1.67, 3.5, 15.48], [-1.67, 5.44, 15.58], [-3.34, 0.55, 16.48], [-3.34, 2.72, 16.55], [-3.34, 5.45, 18.57], [-3.34, 3.28, 18.64], [-1.67, 2.72, 19.55], [-1.67, 0.77, 19.65], [-1.67, 3.5, 21.33], [-1.67, 5.44, 21.42], [-3.34, 0.55, 22.33], [-3.34, 2.72, 22.4], [-3.41, 0.01, 24.46], [-3.4, 3.28, 24.49], [-1.68, 2.69, 25.25], [-1.66, 0.77, 25.42], [-1.61, 3.48, 26.94], [-1.55, 5.41, 27.14], [-2.99, 5.44, 28.4], [-3.22, 3.22, 28.24], [-0.0, 5.25, 7.15], [-10.02, 3.22, 6.93], [-8.35, 2.71, 7.77], [-8.35, 0.78, 7.97], [-8.35, 3.5, 9.62], [-8.35, 5.43, 9.79], [-10.02, 0.57, 10.64], [-10.02, 2.74, 10.69], [0.0, 5.45, 12.73], [0.0, 3.28, 12.79], [-8.35, 2.72, 13.7], [-8.35, 0.77, 13.8], [-8.35, 3.5, 15.48], [-8.35, 5.44, 15.58], [0.0, 0.55, 16.48], [0.0, 2.72, 16.55], [0.0, 5.45, 18.57], [0.0, 3.28, 18.64], [-8.35, 2.72, 19.55], [-8.35, 0.77, 19.65], [-8.35, 3.5, 21.33], [-8.35, 5.44, 21.42], [0.0, 0.55, 22.33], [0.0, 2.72, 22.4], [-10.0, 5.44, 24.37], [-10.02, 3.29, 24.42], [-8.34, 2.76, 25.29], [-8.38, 0.83, 25.46], [-8.38, 3.62, 26.97], [-8.42, 0.08, 27.23], [-0.03, 0.6, 28.28], [-0.01, 2.75, 28.06], [-2.0, 3.27, 46.6], [-7.01, 2.9, 46.59], [-9.53, 1.5, 46.57], [-4.52, 4.68, 46.56], [-0.27, 3.07, 46.83], [-5.28, 3.11, 46.83], [-7.8, 1.33, 46.75], [-2.79, 4.85, 46.75], [-2.12, 0.37, 45.34], [-7.13, 0.36, 45.34], [-9.64, 4.02, 45.37], [-4.62, 2.16, 45.37], [-0.25, 0.35, 45.32], [-5.26, 0.38, 45.33], [-7.76, 4.03, 45.33], [-2.75, 2.15, 45.33], [-2.11, 3.09, 43.76], [-7.13, 3.09, 43.76], [-9.63, 1.29, 43.76], [-4.61, 4.89, 43.76], [-0.22, 3.1, 43.79], [-5.24, 3.08, 43.79], [-7.74, 1.28, 43.77], [-2.72, 4.9, 43.77], [-2.12, 0.36, 42.24], [-7.13, 0.37, 42.24], [-9.63, 4.01, 42.25], [-4.62, 2.17, 42.25], [-0.23, 0.36, 42.24], [-5.24, 0.37, 42.25], [-7.74, 4.02, 42.25], [-2.73, 2.16, 42.25], [-2.11, 3.08, 40.72], [-7.12, 3.1, 40.72], [-9.63, 1.29, 40.72], [-4.62, 4.89, 40.72], [-0.23, 3.09, 40.72], [-5.24, 3.09, 40.72], [-7.74, 1.29, 40.72], [-2.73, 4.88, 40.72], [-2.11, 0.36, 39.19], [-7.12, 0.37, 39.19], [-9.63, 4.01, 39.19], [-4.62, 2.17, 39.19], [-0.23, 0.37, 39.19], [-5.24, 0.36, 39.19], [-7.74, 4.02, 39.19], [-2.73, 2.16, 39.19], [-2.11, 3.08, 37.66], [-7.12, 3.1, 37.66], [-9.63, 1.29, 37.66], [-4.62, 4.89, 37.66], [-0.23, 3.09, 37.66], [-5.24, 3.09, 37.66], [-7.74, 1.29, 37.66], [-2.73, 4.88, 37.66], [-2.11, 0.36, 36.12], [-7.12, 0.37, 36.12], [-9.63, 4.01, 36.12], [-4.62, 2.17, 36.12], [-0.23, 0.37, 36.12], [-5.24, 0.36, 36.12], [-7.74, 4.02, 36.12], [-2.73, 2.16, 36.12], [-2.11, 3.09, 34.61], [-7.13, 3.1, 34.6], [-9.63, 1.28, 34.56], [-4.62, 4.89, 34.61], [-0.23, 3.09, 34.6], [-5.25, 3.09, 34.62], [-7.74, 1.29, 34.57], [-2.72, 4.89, 34.58], [-2.1, 0.37, 33.05], [-7.14, 0.37, 33.03], [-9.62, 4.0, 33.08], [-4.61, 2.15, 33.15], [-0.22, 0.36, 32.99], [-5.24, 0.35, 33.09], [-7.74, 4.01, 33.08], [-2.73, 2.17, 33.08], [-2.09, 3.13, 31.57], [-7.15, 3.08, 31.55], [-9.64, 1.27, 31.4], [-4.59, 4.86, 31.58], [-0.23, 3.07, 31.57], [-5.27, 3.09, 31.62], [-7.75, 1.28, 31.44], [-2.72, 4.9, 31.51], [-2.24, 0.4, 29.92], [-6.99, 0.28, 29.96], [-9.58, 4.02, 30.11], [-4.53, 1.91, 30.47], [-0.33, 0.29, 29.78], [-5.2, 0.32, 30.12], [-7.7, 4.04, 30.09], [-2.79, 2.17, 30.15]], "relaxed_positions_A": [[-6.68, 5.25, 7.15], [-6.68, 3.22, 6.93], [-5.01, 2.71, 7.77], [-5.01, 0.78, 7.97], [-5.01, 3.5, 9.62], [-5.01, 5.43, 9.79], [-6.68, 0.57, 10.64], [-6.68, 2.74, 10.69], [-6.68, 5.45, 12.73], [-6.68, 3.28, 12.79], [-5.01, 2.72, 13.7], [-5.01, 0.77, 13.8], [-5.01, 3.5, 15.48], [-5.01, 5.44, 15.58], [-6.68, 0.55, 16.48], [-6.68, 2.72, 16.55], [-6.68, 5.45, 18.57], [-6.68, 3.28, 18.64], [-5.01, 2.72, 19.55], [-5.01, 0.77, 19.65], [-5.01, 3.5, 21.33], [-5.01, 5.44, 21.42], [-6.68, 0.55, 22.33], [-6.68, 2.72, 22.4], [-6.63, 0.03, 24.5], [-6.63, 3.3, 24.48], [-5.02, 2.75, 25.5], [-4.99, 0.8, 25.76], [-5.08, 3.58, 27.3], [-5.02, 0.09, 27.66], [-6.97, 0.79, 28.28], [-6.86, 2.96, 28.31], [-3.34, 5.25, 7.15], [-3.34, 3.22, 6.93], [-1.67, 2.71, 7.77], [-1.67, 0.78, 7.97], [-1.67, 3.5, 9.62], [-1.67, 5.43, 9.79], [-3.34, 0.57, 10.64], [-3.34, 2.74, 10.69], [-3.34, 5.45, 12.73], [-3.34, 3.28, 12.79], [-1.67, 2.72, 13.7], [-1.67, 0.77, 13.8], [-1.67, 3.5, 15.48], [-1.67, 5.44, 15.58], [-3.34, 0.55, 16.48], [-3.34, 2.72, 16.55], [-3.34, 5.45, 18.57], [-3.34, 3.28, 18.64], [-1.67, 2.72, 19.55], [-1.67, 0.77, 19.65], [-1.67, 3.5, 21.33], [-1.67, 5.44, 21.42], [-3.34, 0.55, 22.33], [-3.34, 2.72, 22.4], [-3.41, 0.01, 24.47], [-3.4, 3.28, 24.49], [-1.68, 2.69, 25.25], [-1.66, 0.77, 25.42], [-1.61, 3.48, 26.93], [-1.53, 5.41, 27.14], [-2.99, 5.46, 28.39], [-3.21, 3.24, 28.26], [-0.0, 5.25, 7.15], [-10.02, 3.22, 6.93], [-8.35, 2.71, 7.77], [-8.35, 0.78, 7.97], [-8.35, 3.5, 9.62], [-8.35, 5.43, 9.79], [-10.02, 0.57, 10.64], [-10.02, 2.74, 10.69], [0.0, 5.45, 12.73], [0.0, 3.28, 12.79], [-8.35, 2.72, 13.7], [-8.35, 0.77, 13.8], [-8.35, 3.5, 15.48], [-8.35, 5.44, 15.58], [0.0, 0.55, 16.48], [0.0, 2.72, 16.55], [0.0, 5.45, 18.57], [0.0, 3.28, 18.64], [-8.35, 2.72, 19.55], [-8.35, 0.77, 19.65], [-8.35, 3.5, 21.33], [-8.35, 5.44, 21.42], [0.0, 0.55, 22.33], [0.0, 2.72, 22.4], [-10.0, 5.43, 24.38], [-10.02, 3.28, 24.42], [-8.33, 2.76, 25.3], [-8.38, 0.83, 25.47], [-8.37, 3.61, 26.98], [-8.42, 0.06, 27.24], [-0.02, 0.6, 28.28], [-0.01, 2.73, 28.05], [-2.0, 3.28, 46.62], [-7.02, 2.91, 46.62], [-9.54, 1.51, 46.59], [-4.52, 4.68, 46.59], [-0.27, 3.08, 46.86], [-5.29, 3.11, 46.86], [-7.81, 1.33, 46.78], [-2.79, 4.86, 46.78], [-2.13, 0.38, 45.37], [-7.14, 0.36, 45.37], [-9.64, 4.02, 45.39], [-4.63, 2.17, 45.4], [-0.25, 0.36, 45.35], [-5.26, 0.39, 45.35], [-7.76, 4.04, 45.35], [-2.75, 2.15, 45.35], [-2.12, 3.1, 43.79], [-7.13, 3.09, 43.79], [-9.63, 1.29, 43.78], [-4.62, 4.9, 43.78], [-0.23, 3.1, 43.81], [-5.24, 3.09, 43.82], [-7.74, 1.29, 43.8], [-2.73, 4.9, 43.8], [-2.12, 0.36, 42.27], [-7.13, 0.38, 42.27], [-9.63, 4.02, 42.28], [-4.62, 2.18, 42.28], [-0.24, 0.37, 42.27], [-5.25, 0.37, 42.27], [-7.74, 4.03, 42.28], [-2.73, 2.17, 42.27], [-2.12, 3.09, 40.74], [-7.13, 3.11, 40.74], [-9.63, 1.29, 40.74], [-4.62, 4.9, 40.74], [-0.23, 3.1, 40.75], [-5.24, 3.1, 40.75], [-7.74, 1.3, 40.75], [-2.73, 4.89, 40.74], [-2.12, 0.36, 39.21], [-7.13, 0.38, 39.21], [-9.63, 4.02, 39.21], [-4.62, 2.17, 39.21], [-0.23, 0.37, 39.21], [-5.24, 0.37, 39.21], [-7.74, 4.02, 39.21], [-2.73, 2.17, 39.21], [-2.12, 3.09, 37.68], [-7.13, 3.11, 37.68], [-9.63, 1.29, 37.68], [-4.62, 4.9, 37.68], [-0.23, 3.1, 37.68], [-5.24, 3.1, 37.68], [-7.74, 1.3, 37.68], [-2.73, 4.89, 37.68], [-2.12, 0.36, 36.15], [-7.13, 0.38, 36.15], [-9.63, 4.02, 36.15], [-4.62, 2.17, 36.15], [-0.23, 0.37, 36.15], [-5.24, 0.37, 36.15], [-7.74, 4.02, 36.15], [-2.73, 2.17, 36.15], [-2.11, 3.09, 34.63], [-7.14, 3.1, 34.62], [-9.63, 1.29, 34.59], [-4.62, 4.9, 34.63], [-0.23, 3.1, 34.63], [-5.25, 3.1, 34.64], [-7.74, 1.3, 34.6], [-2.72, 4.9, 34.61], [-2.1, 0.38, 33.06], [-7.14, 0.37, 33.05], [-9.63, 4.01, 33.1], [-4.61, 2.15, 33.16], [-0.22, 0.37, 33.02], [-5.24, 0.35, 33.11], [-7.75, 4.01, 33.1], [-2.73, 2.18, 33.11], [-2.09, 3.14, 31.58], [-7.16, 3.09, 31.57], [-9.65, 1.29, 31.41], [-4.59, 4.87, 31.58], [-0.23, 3.09, 31.6], [-5.28, 3.1, 31.63], [-7.76, 1.29, 31.45], [-2.72, 4.91, 31.53], [-2.24, 0.42, 29.92], [-7.0, 0.28, 29.98], [-9.6, 4.01, 30.1], [-4.54, 1.93, 30.46], [-0.33, 0.3, 29.8], [-5.2, 0.33, 30.13], [-7.7, 4.04, 30.1], [-2.8, 2.18, 30.17]], "largest_force_eV_per_A": 0.042}, "run_times": ["structure search with the learned potential PET-MAD and D3 (192 atoms): 559 s on 16 vCPUs (AMD EPYC).", "r²SCAN+rVV10 potentials and edges of a bulk crystal in our DFT code, 2 runs (8 atoms): 4 to 9 s each on 16 vCPUs (AMD EPYC).", "HSE06 band edges of a bulk crystal in our DFT code, 2 runs (8 atoms): 6 to 22 s each on 16 vCPUs (AMD EPYC).", "r²SCAN+rVV10 relaxation of a slab in our DFT code, 5 runs (96 to 192 atoms): 67 to 713 s each on 16 vCPUs (AMD EPYC, Intel Xeon).", "r²SCAN+rVV10 single point of a slab in our DFT code, 5 runs (96 to 192 atoms): 27 to 164 s each on 16 vCPUs (AMD EPYC, Intel Xeon)."]}